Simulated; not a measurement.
{"title": "Si (adatom) + Ga (top layer) → Si (top layer) + Ga (adatom), on GaN(11-20)", "sort": "incorporation of an adatom", "process": "epitaxy on GaN from the vapour, or its doping, pretreatment or contamination", "equation": "Si (adatom) + Ga (top layer) → Si (top layer) + Ga (adatom)", "surface": "GaN(11-20): the unreconstructed a-plane. It is clean.", "series": [{"series": "incorporation of an adatom, as the face changes (dopant: Si; its sublattice: cation sites; crystal: GaN; cover: none)", "what_changes": "the face", "here": "(11-20)"}, {"series": "incorporation of an adatom, as the dopant changes (its sublattice: cation sites; crystal: GaN; face: (11-20); cover: none)", "what_changes": "the dopant", "here": "Si"}, {"series": "incorporation of an adatom, as the crystal changes (dopant: Si; its sublattice: cation sites; face: (11-20); cover: none)", "what_changes": "the crystal", "here": "GaN"}], "method": {"slab": "The slab has 5 atomic layers, and was built at the bulk's r²SCAN+rVV10 lattice constants. Its lowest layer is held, as is the underside's ending of H. The top's reconstruction and cover were chosen, and weren't tested against others. For this record DFT relaxed all but the 32 held atoms of the slab's 97 (Ga₄₀SiN₄₀H₁₆), in a periodic cell of 11.01 by 10.35 Å at 90° (1.14 nm²) that is 22.5 Å high.", "dft": "Plane-wave PAW DFT in our DFT code, with a cutoff of 510 eV (around which the plane waves fade out), a 2×2 mesh of k-points shifted from Γ by 0.5 and 0.5 of a step, Gaussian smearing of 0.02 eV and a dipole correction. Structures were converged on r²SCAN+rVV10's own forces, to 0.03 eV/Å unless a doubt says otherwise, by our optimiser, in which a learned potential only chooses the next point. Each energy is then a single point with a search for lower electronic states, magnetic ones included. The values in HSE06-D3(BJ), rev-vdW-DF2, RPBE and ωB97M-V are such single points on r²SCAN+rVV10's structures, and not those methods' own minima or saddles. RPBE has no dispersion term, so can put a state that dispersion binds, as it does a large adsorbed molecule, far too high.", "search": "Where a state's sites or forms were searched, that was done with the potential PET-MAD (PET-MAD-S 1.6, learned from r²SCAN without spin), with D3(BJ) added. DFT relaxed the lowest few, and its lowest is given, passing over any that were seen to have split or swapped atoms. A lower form may exist."}, "known_errors": ["This sort of energy hasn't been checked against measurements.", "On our structures, mostly of non-metals, VASP's single points repeated 133 of r²SCAN+rVV10's barriers to 0.008 eV on average (1% of their mean size), and 159 reaction energies to 0.012 eV (1%). A finer k-mesh moved such values by under 0.01 eV on average (under 1%), and by 0.17 eV at most.", "Energies are electronic ones, extrapolated to no smearing, with no zero-point, thermal or entropy terms and no spin–orbit coupling. They hold for this slab and coverage, and the slab's size wasn't varied for this case."], "values": [{"quantity": "incorporation energy", "definition": "The change in energy as an adatom of Si and one Ga atom of the top layer swap roles, which is negative where that is favoured. Each adatom is in the lowest place that was found near the site, other than those in which it enters the lattice, which can be lower. No path between the two was calculated.", "eV": {"r²SCAN+rVV10": -2.15, "HSE06-D3(BJ)": -2.15, "rev-vdW-DF2": -2.1, "RPBE": -2.05, "ωB97M-V": -2.27}, "agreement": "The slab's 4 methods with dispersion agree on the sign, and span 0.17 eV, or 8% of r²SCAN+rVV10's value. RPBE, without dispersion, has the same sign as r²SCAN+rVV10."}], "states": {"about": "All of these are r²SCAN+rVV10's, unless a key names another method. An atom's number is its place in the cell, and a bonded neighbour is any atom within about 1.3 times the sum of the covalent radii, which at a saddle can be a mere contact. A slab's gap and edges are those of the whole thin slab at its k-points, surface states and underside included, so they aren't the material's own. Those points omit Γ, so they can overstate even the slab's gap, and serve only to compare states. The dipole is the whole cell's, and is positive where its positive end is on top.", "each": [{"state": "Si as an adatom", "formula": "Ga₄₀SiN₄₀H₁₆", "forms_relaxed_by_dft": 5, "bonded_neighbours_Å": {"Si97": "N4 1.81, Ga10 2.56, Ga6 2.62", "Ga10": "N12 1.89, N7 1.92, N24 2.05, Si97 2.56"}, "bader_charges_e": {"Si97": 0.71, "Ga10": 1.35}, "gap_eV": {"r²SCAN+rVV10": 1.45, "HSE06-D3(BJ)": 2.07}, "band_edges_from_the_vacuum_eV": {"r²SCAN+rVV10": {"highest_filled": -5.19, "lowest_empty": -3.73}, "HSE06-D3(BJ)": {"highest_filled": -5.41, "lowest_empty": -3.34}}, "dipole_e_Å": 0.16, "positions_Å": "N4 6.50 2.01 13.71; Ga6 10.04 2.68 13.68; N7 4.62 4.57 13.65; Ga10 6.43 5.18 13.76; N12 6.47 7.07 13.68; N24 7.35 4.55 12.04; Si97 7.63 3.09 14.63"}, {"state": "Si in the top layer, and the Ga atom that it displaced as an adatom nearby", "formula": "Ga₄₀SiN₄₀H₁₆", "forms_relaxed_by_dft": 8, "bonded_neighbours_Å": {"Ga97": "N3 2.12, Ga5 2.54, Ga9 2.54, Ga21 2.88", "Si10": "N7 1.64, N12 1.67, N24 1.72"}, "bader_charges_e": {"Ga97": 0.4, "Si10": 3.0}, "gap_eV": {"r²SCAN+rVV10": 1.84, "HSE06-D3(BJ)": 2.39}, "band_edges_from_the_vacuum_eV": {"r²SCAN+rVV10": {"highest_filled": -4.82, "lowest_empty": -2.98}, "HSE06-D3(BJ)": {"highest_filled": -4.95, "lowest_empty": -2.57}}, "dipole_e_Å": 0.12, "positions_Å": "N3 0.96 1.98 13.67; Ga5 4.54 2.67 13.79; N7 4.76 4.58 13.47; Ga9 0.93 5.20 13.83; Si10 6.21 5.31 13.22; N12 6.39 6.95 13.50; Ga21 1.88 2.60 11.99; N24 7.32 4.60 12.13; Ga97 2.27 3.25 14.76"}]}, "run_times": ["relaxations with the learned potential PET-MAD and D3(BJ), 2 runs (97 atoms): 127 to 186 s each on 8 vCPUs (AMD EPYC).", "r²SCAN+rVV10 relaxation in our DFT code, with the learned potential PET-MAD choosing the steps, 13 runs (97 atoms): 66 to 279 s each on 16 vCPUs (AMD EPYC, Intel Xeon).", "r²SCAN+rVV10 single point in our DFT code, with a search for lower electronic states, 13 runs (97 atoms): 114 to 205 s each on 16 vCPUs (AMD EPYC).", "rev-vdW-DF2 single point in our DFT code, with a search for lower electronic states, 2 runs (97 atoms): 80 to 90 s each on 16 vCPUs (AMD EPYC, Intel Xeon).", "RPBE single point in our DFT code, with a search for lower electronic states, 2 runs (97 atoms): 68 to 83 s each on 16 vCPUs (AMD EPYC).", "HSE06-D3(BJ) single point in our DFT code, with a search for lower electronic states, 2 runs (97 atoms): 20 to 21 s each on one H200.", "ωB97M-V single point in our DFT code, with a search for lower electronic states, 2 runs (97 atoms): 41 to 47 s each on one H200."]}